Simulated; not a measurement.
{"material": "Ia-3 Sc₂O₃(100) on Pm-3m Mg₃NF₃(100)", "family": "junctions of semiconductors and insulators", "design": {"substrate": "Mg3NF3", "film": "Sc2O3", "fit": 1}, "method": "One abrupt interface between two stoichiometric slabs in vacuum, at 0 K, with the film strained to the substrate. Indices are on the axes of each space group's standard setting. Each crystal was relaxed beforehand in r²SCAN+rVV10 in VASP. The learned potential PET-MAD ranked its faces and endings, and with D3 chose the arrangement, and but for magnetic metals and some other magnets set the film's thinning and inner displacements and each slab's far face, which DFT holds as they are. r²SCAN+rVV10 in our DFT code (PAW, 480 eV, dipole correction) relaxed up to 6 Å on each side of the interface, and the same atoms of each slab alone, for up to three pairs of endings. The values are those of the pair with the highest work of separation less the cost of its two cuts, which is the potential's less what the bare slabs gain in DFT. Band edges are those of the unstrained bulk crystals in HSE06, plus any spin–orbit shift from r²SCAN in VASP, lined up by the atoms' potentials in each slab's middle, and followed to the interface along any field there.", "check_against_measurements": {"summary": "The valence offsets were compared with published measurements on 103 pairs, whatever face was measured, and the conduction offsets on 40, many of them derived from measured gaps. They were 0.91 and 0.93 eV off (root mean square). Half of the valence offsets were within 0.38 eV, but 19 missed by over 1 eV, and the worst by 3.9 eV. Sorted afterwards, those with a face that is said to be made neutral by a partly filled plane, or with a warning of a field, did no better than predicting no change, and those with a gap of over 6 eV were about 1.2 eV off. The work and the dipole are unchecked. About a fifth of the library was added after this comparison: most of its magnets, ordered alloys and semimetals, every crystal of over 24 atoms, and those with Pr, Nd or a noble gas.", "properties": {"valence offset": {"bar": "missed, with a mean error in a change of 0.92 eV, against a bar of 0.35 and 1.76 for predicting no change", "least_change_taken_as_resolved": "0.95 eV"}, "conduction offset": {"bar": "missed, with a mean error in a change of 0.70 eV, against a bar of 0.35 and 1.42 for predicting no change", "least_change_taken_as_resolved": "0.95 eV"}}}, "warnings": ["Only those faces of Sc₂O₃ that have small cells were tried, so it may have one of lower energy.", "Nothing tests how far the two crystals would react in time, or whether this interface could be grown. Other faces, endings or oxygen contents can give very different values."], "caution": "Some of these results are doubtful; see the notes after them.", "substrate": {"formula": "Mg3NF3", "space_group": "Pm-3m", "lattice_lengths_A": [4.181, 4.181, 4.181], "face": "(100)", "cells_in_the_ending": 1, "outer_planes_before_relaxing": "Mg₂NF, MgF₂ at 2.1 Å", "on_the_relaxed_bare_face": "each element's outermost atom lies at a depth of 0.0 Å for F, 0.2 Å for Mg and 0.2 Å for N", "hse06_gap_eV": 5.48, "r2scan_rvv10_gap_without_spin_orbit_coupling_eV": 4.52, "spin_orbit_coupling_included": false, "bare_ionisation_energy_eV": 6.04, "bare_electron_affinity_eV": 0.56}, "film": {"formula": "Sc2O3", "space_group": "Ia-3", "lattice_lengths_A": [9.841, 9.841, 9.841], "face": "(100)", "cells_in_the_ending": 1, "outer_planes_before_relaxing": "O, Sc₂ at 1.2 Å, Sc₂ at 1.5 Å, O₇ at 2.3 Å (the cut goes through a plane of O₈, and leaves it partly filled, with O)", "on_the_relaxed_bare_face": "each element's outermost atom lies at a depth of 0.0 Å for O and 0.8 Å for Sc", "note": "The lattice lengths are the unstrained crystal's, and the bare levels the strained film's.", "hse06_gap_eV": 5.69, "r2scan_rvv10_gap_without_spin_orbit_coupling_eV": 4.42, "spin_orbit_coupling_included": false, "bare_ionisation_energy_eV": 7.0, "bare_electron_affinity_eV": 1.31}, "fit": "1 cell of Sc₂O₃(100) on 5 of Mg₃NF₃(100), with [010] along [012], in 87.4 Å² and 335 atoms; the film is strained by −5.0% and −5.0% in the plane and +4.3% along its normal", "values": {"valence_offset_eV": -1.48, "conduction_offset_eV": -1.27, "work_of_separation_J_per_m2": 1.06, "shortest_distance_across_A": 1.99, "interface_dipole_eV": -0.52, "alignment": "staggered (type II), with the lower conduction edge in Sc₂O₃ and the higher valence edge in Mg₃NF₃"}, "standard_errors": {}, "definitions": {"valence_offset_eV": "The film's valence edge less the substrate's.", "conduction_offset_eV": "The film's conduction edge less the substrate's.", "work_of_separation_J_per_m2": "The energy to part the interface into two relaxed slabs, with the film still strained.", "shortest_distance_across_A": "The shortest distance between an atom of the substrate and one of the film.", "interface_dipole_eV": "How far joining raises the film's levels against the substrate's, from where a common vacuum level puts them."}, "search": ["the learned potential PET-MAD, with D3's dispersion, relaxed 64 placings of 4 pairs of endings, and has a work of separation of 1.26 J/m² for this one", "Mg₃NF₃ ends, before relaxing and in one cell of its face, in Mg₂NF, MgF₂ at 2.1 Å", "Sc₂O₃ ends, before relaxing and in one cell of its face, in O, Sc₂ at 1.2 Å, Sc₂ at 1.5 Å, O₇ at 2.3 Å (the cut goes through a plane of O₈, and leaves it partly filled, with O)"], "other_endings": ["in the same DFT with Mg₃NF₃ ending in MgF₂, Mg₂NF at 2.1 Å, which ranks 0.16 J/m² behind: valence offset −1.17 eV, conduction offset −0.97 eV, dipole +0.51 eV and work of separation 0.91 J/m², with a bare ionisation energy of 5.32 eV for Mg₃NF₃ and O–Mg nearest across (its joined cell's furthest atom, of F, moved 2.02 Å; less sure, for a rearranged joined cell and a rearranged bare slab)", "in the same DFT with Mg₃NF₃ ending in MgF₂, Mg₂NF at 2.1 Å and Sc₂O₃ ending in O₂, Sc₂ at 1.2 Å, Sc₂ at 1.5 Å, O₆ at 2.3 Å (the cut goes through a plane of O₈, and leaves it partly filled, with O₂), which ranks 0.40 J/m² behind: valence offset −0.78 eV, conduction offset −0.58 eV, dipole +1.69 eV and work of separation 0.98 J/m², with a bare ionisation energy of 5.32 eV for Mg₃NF₃, a bare ionisation energy of 7.79 eV for Sc₂O₃ and O–Mg nearest across (its joined cell's furthest atom, of F, moved 1.49 Å; less sure, for a rearranged joined cell and the start of a reaction or of mixing)"], "bonding": "shortest distance across 1.99 Å (O–Mg, the film's atom first); contacts within 1.17 times their covalent radii and 0.7 Å of both atoms' shortest: O–Mg 10.3 per nm² at 1.99–2.18 Å, Sc–N 3.4 per nm² at 2.05–2.11 Å, Sc–F 2.3 per nm² at 2.15–2.28 Å, Sc–Mg 2.3 per nm² at 2.72–2.79 Å", "structure": {"cell_A": [[4.181, 8.362, 0.0], [-8.362, 4.181, 0.0], [0.0, 0.0, 56.0]], "symbols": "Mg F F Mg Mg N F Mg F F Mg Mg N F Mg F F Mg Mg N F Mg F F Mg Mg N F Mg F F Mg Mg N F Mg F F Mg Mg N F Mg F F Mg Mg N F Mg F F Mg Mg N F Mg F F Mg Mg N F Mg F F Mg Mg N F Mg F F Mg Mg N F Mg F F Mg Mg N F Mg F F Mg Mg N F Mg F F Mg Mg N F Mg F F Mg Mg N F Mg F F Mg Mg N F Mg F F Mg Mg N F Mg F F Mg Mg N F Mg F F Mg Mg N F Mg F F Mg Mg N F Mg F F Mg Mg N F Mg F F Mg Mg N F Mg F F Mg Mg N F Mg F F Mg Mg N F Mg F F Mg Mg N F O Sc Sc Sc Sc O O O O O O O O O O O Sc Sc Sc Sc Sc Sc Sc Sc O O O O O O O O O O O O Sc Sc Sc Sc Sc Sc Sc Sc O O O O O O O O O O O O Sc Sc Sc Sc Sc Sc Sc Sc O O O O O O O O O O O O Sc Sc Sc Sc Sc Sc Sc Sc O O O O O O O O O O O O Sc Sc Sc Sc Sc Sc Sc Sc O O O O O O O O O O O O Sc Sc Sc Sc Sc Sc Sc Sc O O O O O O O O O O O O Sc Sc Sc Sc Sc Sc Sc Sc O O O O O O O O O O O Sc Sc Sc Sc O", "substrate_atoms": 175, "positions_from_the_learned_potential_A": [[-2.09, 6.27, 7.02], [-2.1, 4.18, 6.95], [-4.19, 6.27, 6.95], [-4.18, 6.27, 9.05], [-2.1, 4.18, 9.04], [-2.09, 6.27, 9.07], [-4.18, 4.18, 9.08], [-2.09, 6.27, 11.16], [-2.09, 4.18, 11.16], [-4.18, 6.27, 11.16], [-4.18, 6.27, 13.26], [-2.09, 4.18, 13.26], [-2.09, 6.27, 13.26], [-4.18, 4.18, 13.26], [-2.09, 6.27, 15.35], [-2.09, 4.18, 15.35], [-4.18, 6.27, 15.35], [-4.18, 6.27, 17.44], [-2.09, 4.18, 17.44], [-2.09, 6.27, 17.44], [-4.18, 4.18, 17.44], [-2.09, 6.27, 19.53], [-2.09, 4.18, 19.53], [-4.18, 6.27, 19.53], [-4.16, 6.26, 21.6], [-2.08, 4.2, 21.63], [-2.09, 6.27, 21.61], [-4.17, 4.18, 21.62], [-2.01, 6.41, 23.78], [-2.1, 4.26, 23.69], [-4.13, 6.31, 23.73], [-4.12, 6.6, 25.67], [-1.33, 4.36, 25.52], [-2.18, 6.16, 26.04], [-4.63, 3.94, 26.74], [-2.09, 10.45, 7.02], [-2.1, 8.36, 6.95], [-4.19, 10.45, 6.95], [-4.18, 10.45, 9.05], [-2.1, 8.36, 9.04], [-2.09, 10.45, 9.07], [-4.18, 8.36, 9.08], [-2.09, 10.45, 11.16], [-2.09, 8.36, 11.16], [-4.18, 10.45, 11.16], [-4.18, 10.45, 13.26], [-2.09, 8.36, 13.26], [-2.09, 10.45, 13.26], [-4.18, 8.36, 13.26], [-2.09, 10.45, 15.35], [-2.09, 8.36, 15.35], [-4.18, 10.45, 15.35], [-4.18, 10.45, 17.44], [-2.09, 8.36, 17.44], [-2.09, 10.45, 17.44], [-4.18, 8.36, 17.44], [-2.09, 10.45, 19.53], [-2.09, 8.36, 19.53], [-4.18, 10.45, 19.53], [-4.18, 10.46, 21.67], [-2.11, 8.36, 21.6], [-2.09, 10.44, 21.64], [-4.17, 8.36, 21.52], [-1.98, 10.21, 23.88], [-2.19, 8.32, 23.63], [-4.2, 10.51, 23.71], [-4.32, 10.26, 25.62], [-2.91, 9.16, 27.7], [-2.35, 10.38, 26.04], [-4.48, 8.38, 26.46], [-6.28, 6.27, 7.02], [-6.28, 4.18, 6.95], [-0.0, 2.09, 6.95], [-0.0, 2.09, 9.05], [-6.28, 4.18, 9.04], [-6.28, 6.27, 9.07], [4.18, 8.36, 9.08], [-6.27, 6.27, 11.16], [-6.28, 4.18, 11.16], [-0.0, 2.09, 11.16], [0.0, 2.09, 13.26], [-6.27, 4.18, 13.26], [-6.27, 6.27, 13.26], [0.0, 0.0, 13.26], [-6.27, 6.27, 15.35], [-6.27, 4.18, 15.35], [0.0, 2.09, 15.35], [0.0, 2.09, 17.44], [-6.27, 4.18, 17.44], [-6.27, 6.27, 17.44], [0.0, 0.0, 17.44], [-6.27, 6.27, 19.53], [-6.27, 4.18, 19.53], [0.0, 2.09, 19.53], [0.01, 2.06, 21.64], [-6.27, 4.15, 21.67], [-6.25, 6.27, 21.63], [-4.18, 12.53, 21.58], [-6.21, 6.38, 23.7], [-6.14, 4.12, 23.72], [0.11, 1.7, 23.64], [0.14, 2.03, 25.56], [-6.21, 3.96, 25.63], [-6.17, 6.14, 25.9], [-0.03, 0.07, 26.08], [2.09, 6.27, 7.02], [2.08, 4.18, 6.95], [-0.0, 6.27, 6.95], [-0.0, 6.27, 9.05], [2.09, 4.18, 9.04], [2.09, 6.27, 9.07], [-0.0, 4.18, 9.08], [2.09, 6.27, 11.16], [2.09, 4.18, 11.16], [-0.0, 6.27, 11.16], [0.0, 6.27, 13.26], [2.09, 4.18, 13.26], [2.09, 6.27, 13.26], [0.0, 4.18, 13.26], [2.09, 6.27, 15.35], [2.09, 4.18, 15.35], [0.0, 6.27, 15.35], [0.0, 6.27, 17.44], [2.09, 4.18, 17.44], [2.09, 6.27, 17.44], [0.0, 4.18, 17.44], [2.09, 6.27, 19.53], [2.09, 4.18, 19.53], [0.0, 6.27, 19.53], [-0.01, 6.28, 21.62], [-6.23, 8.38, 21.62], [2.08, 6.28, 21.64], [0.02, 4.16, 21.66], [1.91, 6.19, 23.8], [-5.87, 8.39, 23.65], [-0.05, 6.32, 23.66], [0.2, 6.53, 26.92], [1.72, 4.27, 26.32], [2.06, 6.41, 25.96], [0.41, 3.88, 24.77], [-2.09, 2.09, 7.02], [2.08, 8.36, 6.95], [-0.0, 10.45, 6.95], [-0.0, 10.45, 9.05], [2.09, 8.36, 9.04], [-2.09, 2.09, 9.07], [-0.0, 8.36, 9.08], [-2.09, 2.09, 11.16], [2.09, 8.36, 11.16], [-0.0, 10.45, 11.16], [-0.0, 10.45, 13.26], [2.09, 8.36, 13.26], [-2.09, 2.09, 13.26], [0.0, 8.36, 13.26], [-2.09, 2.09, 15.35], [2.09, 8.36, 15.35], [-0.0, 10.45, 15.35], [-0.0, 10.45, 17.44], [2.09, 8.36, 17.44], [-2.09, 2.09, 17.44], [0.0, 8.36, 17.44], [-2.09, 2.09, 19.53], [2.09, 8.36, 19.53], [-0.0, 10.45, 19.53], [-0.02, 10.45, 21.64], [2.08, 8.37, 21.66], [-2.09, 2.11, 21.65], [-0.0, 8.37, 21.59], [-2.25, 2.18, 23.77], [1.96, 8.43, 23.76], [-0.02, 10.42, 23.7], [-0.42, 10.35, 27.25], [1.9, 8.52, 25.72], [-1.85, 2.27, 25.87], [0.18, 8.55, 26.62], [0.73, 5.38, 49.05], [-2.83, 8.48, 48.0], [-0.22, 6.77, 48.14], [-0.27, 10.07, 47.67], [1.53, 4.17, 47.72], [-1.1, 8.61, 48.98], [-0.17, 3.4, 46.89], [-4.67, 8.8, 47.19], [-5.01, 3.59, 47.02], [-2.13, 6.87, 47.08], [0.3, 8.2, 46.82], [3.99, 8.06, 46.35], [-6.11, 6.58, 46.61], [-2.84, 2.22, 46.57], [1.23, 5.69, 46.47], [-2.02, 9.65, 46.63], [-5.22, 10.36, 45.73], [0.52, 1.79, 45.79], [-3.59, 3.83, 45.6], [-1.22, 8.05, 45.46], [-2.37, 11.6, 45.72], [-0.25, 4.68, 45.38], [1.75, 8.92, 45.53], [-4.56, 7.29, 45.6], [-1.08, 1.42, 44.41], [-4.14, 5.62, 44.59], [-3.58, 10.6, 44.46], [-0.61, 6.41, 44.43], [-4.89, 3.09, 44.27], [0.16, 8.93, 44.22], [-5.33, 8.63, 44.32], [0.61, 3.37, 44.21], [-2.82, 7.83, 44.26], [-6.9, 4.78, 44.3], [2.24, 7.28, 44.25], [-1.97, 4.18, 44.29], [-2.39, 6.01, 43.39], [3.95, 8.12, 43.41], [-1.05, 2.77, 43.0], [0.56, 7.21, 43.0], [-3.69, 9.25, 43.04], [-5.27, 4.82, 43.07], [1.83, 3.92, 42.7], [-0.29, 10.21, 42.67], [-6.14, 6.23, 41.9], [-2.02, 9.39, 41.9], [-2.71, 2.64, 41.9], [1.41, 5.8, 41.9], [-4.11, 11.01, 41.82], [-0.62, 1.02, 41.82], [-3.6, 5.52, 41.82], [-1.14, 6.51, 41.82], [0.46, 8.59, 41.5], [-4.83, 8.48, 41.5], [-5.19, 3.44, 41.51], [0.09, 3.55, 41.5], [-3.41, 3.93, 40.47], [-1.32, 8.11, 40.47], [2.86, 6.02, 40.47], [0.77, 1.84, 40.47], [-0.12, 5.28, 40.47], [-2.52, 10.93, 40.47], [-4.61, 6.75, 40.47], [1.97, 9.46, 40.47], [-3.1, 7.62, 39.44], [2.18, 7.73, 39.44], [-1.63, 4.41, 39.44], [-6.92, 4.3, 39.44], [1.46, 5.2, 39.13], [-6.2, 6.83, 39.13], [-3.23, 2.33, 39.13], [-1.51, 9.7, 39.13], [-0.68, 1.62, 39.05], [-0.62, 6.82, 39.05], [-4.11, 5.21, 39.05], [-4.06, 10.41, 39.05], [3.91, 8.11, 38.25], [-2.37, 6.02, 38.25], [-3.12, 9.01, 37.91], [-5.79, 5.12, 37.91], [-1.61, 3.02, 37.91], [1.06, 6.92, 37.91], [-0.28, 10.2, 37.56], [1.81, 3.93, 37.56], [0.13, 8.32, 36.77], [0.07, 3.12, 36.76], [-4.8, 8.91, 36.76], [-4.86, 3.71, 36.76], [-2.02, 4.74, 36.68], [-2.72, 7.29, 36.68], [2.67, 7.61, 36.68], [-7.41, 4.42, 36.68], [-5.81, 6.5, 36.37], [-2.74, 2.21, 36.37], [1.08, 5.53, 36.37], [-2.0, 9.82, 36.37], [2.86, 6.02, 35.34], [0.77, 1.83, 35.34], [-3.41, 3.93, 35.34], [-1.32, 8.11, 35.34], [-2.21, 11.55, 35.34], [-0.43, 4.66, 35.34], [1.66, 8.84, 35.34], [-4.3, 7.37, 35.34], [-1.01, 1.35, 34.31], [-4.09, 5.64, 34.31], [-3.72, 10.68, 34.31], [-0.64, 6.39, 34.31], [-4.81, 3.11, 34.0], [0.07, 8.92, 34.0], [-5.32, 8.6, 34.0], [0.58, 3.43, 34.0], [-2.77, 7.89, 33.91], [-6.89, 4.73, 33.92], [2.16, 7.31, 33.91], [-1.96, 4.14, 33.91], [-2.38, 6.01, 33.13], [3.91, 8.13, 33.15], [-1.07, 2.73, 32.78], [0.48, 7.21, 32.79], [-3.65, 9.3, 32.81], [-5.21, 4.83, 32.79], [1.82, 3.92, 32.46], [-0.29, 10.19, 32.44], [-6.13, 6.25, 31.67], [-2.0, 9.37, 31.59], [-2.75, 2.63, 31.62], [1.38, 5.77, 31.57], [-4.05, 11.04, 31.58], [-0.65, 1.02, 31.56], [-3.61, 5.53, 31.57], [-1.15, 6.52, 31.55], [0.48, 8.58, 31.27], [-4.79, 8.52, 31.32], [-5.25, 3.45, 31.27], [0.07, 3.54, 31.26], [-3.51, 3.9, 30.2], [-1.21, 8.15, 30.1], [2.96, 6.08, 30.37], [0.77, 1.86, 30.3], [-0.24, 5.29, 30.29], [-2.46, 10.9, 30.17], [-4.52, 6.86, 30.26], [1.94, 9.43, 30.19], [-3.0, 7.64, 29.07], [2.25, 7.64, 29.31], [-1.76, 4.43, 29.33], [-6.95, 4.27, 29.04], [-6.24, 7.07, 29.07], [-3.2, 2.32, 28.82], [-1.42, 9.76, 28.89], [-0.62, 1.52, 28.79], [-0.47, 6.71, 28.81], [-4.16, 5.33, 28.85], [-4.08, 10.27, 28.85], [3.8, 7.88, 28.13], [-2.31, 6.0, 28.1], [-5.86, 5.53, 27.9], [-1.52, 2.95, 27.84], [-0.1, 4.38, 27.17]], "relaxed_positions_A": [[-2.09, 6.27, 7.02], [-2.1, 4.18, 6.95], [-4.19, 6.27, 6.95], [-4.18, 6.27, 9.05], [-2.1, 4.18, 9.04], [-2.09, 6.27, 9.07], [-4.18, 4.18, 9.08], [-2.09, 6.27, 11.16], [-2.09, 4.18, 11.16], [-4.18, 6.27, 11.16], [-4.18, 6.27, 13.26], [-2.09, 4.18, 13.26], [-2.09, 6.27, 13.26], [-4.18, 4.18, 13.26], [-2.09, 6.27, 15.35], [-2.09, 4.18, 15.35], [-4.18, 6.27, 15.35], [-4.18, 6.27, 17.44], [-2.09, 4.18, 17.44], [-2.09, 6.27, 17.44], [-4.18, 4.18, 17.44], [-2.09, 6.27, 19.53], [-2.09, 4.18, 19.53], [-4.18, 6.27, 19.53], [-4.16, 6.26, 21.59], [-2.08, 4.2, 21.62], [-2.09, 6.27, 21.62], [-4.18, 4.18, 21.63], [-2.02, 6.4, 23.76], [-2.11, 4.26, 23.71], [-4.14, 6.29, 23.75], [-4.12, 6.61, 25.66], [-1.36, 4.36, 25.52], [-2.19, 6.16, 26.07], [-4.65, 3.94, 26.79], [-2.09, 10.45, 7.02], [-2.1, 8.36, 6.95], [-4.19, 10.45, 6.95], [-4.18, 10.45, 9.05], [-2.1, 8.36, 9.04], [-2.09, 10.45, 9.07], [-4.18, 8.36, 9.08], [-2.09, 10.45, 11.16], [-2.09, 8.36, 11.16], [-4.18, 10.45, 11.16], [-4.18, 10.45, 13.26], [-2.09, 8.36, 13.26], [-2.09, 10.45, 13.26], [-4.18, 8.36, 13.26], [-2.09, 10.45, 15.35], [-2.09, 8.36, 15.35], [-4.18, 10.45, 15.35], [-4.18, 10.45, 17.44], [-2.09, 8.36, 17.44], [-2.09, 10.45, 17.44], [-4.18, 8.36, 17.44], [-2.09, 10.45, 19.53], [-2.09, 8.36, 19.53], [-4.18, 10.45, 19.53], [-4.18, 10.46, 21.66], [-2.11, 8.36, 21.59], [-2.09, 10.44, 21.65], [-4.17, 8.36, 21.55], [-1.99, 10.21, 23.85], [-2.2, 8.31, 23.65], [-4.21, 10.53, 23.72], [-4.31, 10.24, 25.61], [-2.91, 9.14, 27.7], [-2.36, 10.38, 26.07], [-4.48, 8.37, 26.49], [-6.28, 6.27, 7.02], [-6.28, 4.18, 6.95], [-0.0, 2.09, 6.95], [-0.0, 2.09, 9.05], [-6.28, 4.18, 9.04], [-6.28, 6.27, 9.07], [4.18, 8.36, 9.08], [-6.27, 6.27, 11.16], [-6.28, 4.18, 11.16], [-0.0, 2.09, 11.16], [0.0, 2.09, 13.26], [-6.27, 4.18, 13.26], [-6.27, 6.27, 13.26], [0.0, 0.0, 13.26], [-6.27, 6.27, 15.35], [-6.27, 4.18, 15.35], [0.0, 2.09, 15.35], [0.0, 2.09, 17.44], [-6.27, 4.18, 17.44], [-6.27, 6.27, 17.44], [0.0, 0.0, 17.44], [-6.27, 6.27, 19.53], [-6.27, 4.18, 19.53], [0.0, 2.09, 19.53], [0.0, 2.06, 21.63], [-6.27, 4.15, 21.66], [-6.25, 6.27, 21.64], [-4.19, 12.53, 21.58], [-6.21, 6.36, 23.69], [-6.14, 4.13, 23.74], [0.11, 1.69, 23.65], [0.14, 2.02, 25.55], [-6.21, 3.96, 25.63], [-6.18, 6.14, 25.92], [-0.02, 0.09, 26.1], [2.09, 6.27, 7.02], [2.08, 4.18, 6.95], [-0.0, 6.27, 6.95], [-0.0, 6.27, 9.05], [2.09, 4.18, 9.04], [2.09, 6.27, 9.07], [-0.0, 4.18, 9.08], [2.09, 6.27, 11.16], [2.09, 4.18, 11.16], [-0.0, 6.27, 11.16], [0.0, 6.27, 13.26], [2.09, 4.18, 13.26], [2.09, 6.27, 13.26], [0.0, 4.18, 13.26], [2.09, 6.27, 15.35], [2.09, 4.18, 15.35], [0.0, 6.27, 15.35], [0.0, 6.27, 17.44], [2.09, 4.18, 17.44], [2.09, 6.27, 17.44], [0.0, 4.18, 17.44], [2.09, 6.27, 19.53], [2.09, 4.18, 19.53], [0.0, 6.27, 19.53], [-0.01, 6.28, 21.61], [-6.23, 8.37, 21.62], [2.08, 6.28, 21.66], [0.02, 4.16, 21.68], [1.92, 6.21, 23.79], [-5.85, 8.39, 23.71], [-0.05, 6.32, 23.69], [0.21, 6.53, 26.93], [1.72, 4.27, 26.29], [2.08, 6.41, 25.99], [0.38, 3.87, 24.79], [-2.09, 2.09, 7.02], [2.08, 8.36, 6.95], [-0.0, 10.45, 6.95], [-0.0, 10.45, 9.05], [2.09, 8.36, 9.04], [-2.09, 2.09, 9.07], [-0.0, 8.36, 9.08], [-2.09, 2.09, 11.16], [2.09, 8.36, 11.16], [-0.0, 10.45, 11.16], [0.0, 10.45, 13.26], [2.09, 8.36, 13.26], [-2.09, 2.09, 13.26], [0.0, 8.36, 13.26], [-2.09, 2.09, 15.35], [2.09, 8.36, 15.35], [0.0, 10.45, 15.35], [0.0, 10.45, 17.44], [2.09, 8.36, 17.44], [-2.09, 2.09, 17.44], [0.0, 8.36, 17.44], [-2.09, 2.09, 19.53], [2.09, 8.36, 19.53], [0.0, 10.45, 19.53], [-0.02, 10.45, 21.63], [2.08, 8.37, 21.65], [-2.09, 2.11, 21.66], [0.0, 8.37, 21.61], [-2.26, 2.18, 23.76], [1.96, 8.42, 23.78], [-0.03, 10.42, 23.72], [-0.45, 10.34, 27.25], [1.9, 8.52, 25.73], [-1.86, 2.26, 25.89], [0.2, 8.54, 26.66], [0.73, 5.36, 49.08], [-2.83, 8.46, 48.03], [-0.22, 6.75, 48.16], [-0.27, 10.05, 47.69], [1.52, 4.14, 47.75], [-1.1, 8.59, 49.0], [-0.17, 3.38, 46.92], [-4.67, 8.78, 47.22], [-5.01, 3.57, 47.05], [-2.13, 6.84, 47.11], [0.3, 8.18, 46.85], [3.98, 8.04, 46.38], [-6.11, 6.56, 46.64], [-2.84, 2.2, 46.6], [1.23, 5.67, 46.5], [-2.02, 9.63, 46.66], [-5.22, 10.34, 45.76], [0.52, 1.77, 45.82], [-3.59, 3.81, 45.63], [-1.22, 8.03, 45.49], [-2.37, 11.57, 45.75], [-0.25, 4.66, 45.41], [1.75, 8.9, 45.56], [-4.56, 7.27, 45.63], [-1.08, 1.39, 44.44], [-4.14, 5.6, 44.62], [-3.58, 10.58, 44.49], [-0.61, 6.39, 44.46], [-4.89, 3.07, 44.3], [0.16, 8.91, 44.25], [-5.33, 8.61, 44.35], [0.6, 3.35, 44.24], [-2.82, 7.81, 44.29], [-6.9, 4.75, 44.33], [2.24, 7.26, 44.28], [-1.97, 4.16, 44.32], [-2.39, 5.99, 43.42], [3.95, 8.1, 43.44], [-1.05, 2.75, 43.03], [0.56, 7.19, 43.03], [-3.69, 9.23, 43.07], [-5.27, 4.8, 43.1], [1.83, 3.9, 42.73], [-0.29, 10.19, 42.7], [-6.14, 6.21, 41.93], [-2.02, 9.37, 41.93], [-2.71, 2.61, 41.93], [1.41, 5.78, 41.93], [-4.11, 10.99, 41.85], [-0.62, 1.0, 41.85], [-3.6, 5.5, 41.85], [-1.14, 6.49, 41.85], [0.46, 8.57, 41.53], [-4.83, 8.46, 41.53], [-5.19, 3.42, 41.53], [0.09, 3.53, 41.53], [-3.41, 3.91, 40.5], [-1.32, 8.09, 40.5], [2.86, 6.0, 40.5], [0.77, 1.82, 40.5], [-0.12, 5.26, 40.5], [-2.52, 10.91, 40.5], [-4.61, 6.73, 40.5], [1.97, 9.44, 40.5], [-3.1, 7.6, 39.47], [2.18, 7.71, 39.47], [-1.63, 4.39, 39.47], [-6.92, 4.28, 39.47], [1.46, 5.18, 39.16], [-6.2, 6.81, 39.16], [-3.23, 2.31, 39.16], [-1.51, 9.68, 39.16], [-0.68, 1.6, 39.08], [-0.62, 6.8, 39.08], [-4.11, 5.19, 39.08], [-4.06, 10.39, 39.08], [3.9, 8.09, 38.28], [-2.37, 6.0, 38.28], [-3.12, 8.99, 37.94], [-5.79, 5.1, 37.94], [-1.61, 3.0, 37.94], [1.06, 6.9, 37.94], [-0.28, 10.18, 37.59], [1.81, 3.91, 37.59], [0.13, 8.3, 36.79], [0.07, 3.1, 36.79], [-4.8, 8.89, 36.79], [-4.86, 3.69, 36.79], [-2.02, 4.72, 36.71], [-2.72, 7.27, 36.71], [2.67, 7.59, 36.71], [-7.41, 4.4, 36.71], [-5.82, 6.48, 36.4], [-2.74, 2.19, 36.4], [1.08, 5.51, 36.4], [-2.0, 9.8, 36.4], [2.86, 6.0, 35.37], [0.77, 1.81, 35.37], [-3.41, 3.91, 35.37], [-1.32, 8.09, 35.37], [-2.21, 11.53, 35.37], [-0.43, 4.64, 35.37], [1.66, 8.82, 35.37], [-4.3, 7.35, 35.37], [-1.01, 1.33, 34.34], [-4.09, 5.62, 34.34], [-3.72, 10.66, 34.34], [-0.64, 6.37, 34.34], [-4.81, 3.09, 34.03], [0.07, 8.9, 34.03], [-5.32, 8.58, 34.02], [0.58, 3.41, 34.02], [-2.77, 7.87, 33.94], [-6.89, 4.71, 33.94], [2.16, 7.28, 33.94], [-1.96, 4.12, 33.94], [-2.38, 5.99, 33.15], [3.91, 8.1, 33.17], [-1.07, 2.71, 32.79], [0.47, 7.19, 32.8], [-3.65, 9.28, 32.82], [-5.21, 4.81, 32.81], [1.81, 3.9, 32.47], [-0.29, 10.17, 32.45], [-6.13, 6.23, 31.7], [-2.0, 9.34, 31.61], [-2.75, 2.62, 31.64], [1.37, 5.75, 31.59], [-4.06, 11.01, 31.6], [-0.65, 1.0, 31.59], [-3.61, 5.51, 31.59], [-1.15, 6.5, 31.57], [0.48, 8.57, 31.29], [-4.79, 8.5, 31.35], [-5.25, 3.43, 31.29], [0.07, 3.52, 31.28], [-3.51, 3.87, 30.2], [-1.22, 8.13, 30.11], [2.96, 6.05, 30.38], [0.77, 1.83, 30.31], [-0.23, 5.27, 30.29], [-2.47, 10.88, 30.18], [-4.52, 6.84, 30.27], [1.94, 9.42, 30.2], [-2.99, 7.62, 29.1], [2.25, 7.62, 29.33], [-1.76, 4.42, 29.36], [-6.95, 4.26, 29.06], [-6.24, 7.05, 29.1], [-3.2, 2.31, 28.84], [-1.42, 9.74, 28.91], [-0.63, 1.5, 28.8], [-0.46, 6.7, 28.83], [-4.16, 5.32, 28.88], [-4.08, 10.25, 28.87], [3.79, 7.85, 28.13], [-2.3, 5.98, 28.11], [-5.86, 5.52, 27.91], [-1.52, 2.94, 27.84], [-0.12, 4.39, 27.2]], "largest_force_eV_per_A": 0.022}, "notes_on_the_results": {"warnings": ["In the slab of Sc₂O₃, the elements' potentials have shifted from the bulk's by amounts that differ by 0.44 eV, and their mean places its edges.", "Sc₂O₃'s bare levels, and so the dipole, are those of its partly filled plane, and may be far from a real surface's. So may the line-up, where the crystals hardly bond.", "The joined cell has rearranged, moving an atom of Mg in Mg₃NF₃ by 2.2 Å and an atom of O in Sc₂O₃ by 2.1 Å, and another search could end elsewhere.", "The crystals have begun to react or mix, and the values include that. These atoms have lost at least half of their shortest bonds to their own crystal, and are bonded to the other: 1 F of Mg₃NF₃ (from Mg to Sc), 1 Mg of Mg₃NF₃ (from F to O) and 1 O of Sc₂O₃ (from Sc to Mg).", "Alone, the slab of Sc₂O₃ has rearranged, moving an atom of O by 2.4 Å. Its bare levels are that slab's, and the work is measured against it."]}, "run_times": ["structure search with the learned potential PET-MAD and D3 (335 atoms): 1,498 s on 16 vCPUs (AMD EPYC).", "r²SCAN+rVV10 potentials and edges of a bulk crystal in our DFT code, 2 runs (7 to 40 atoms): 10 to 17 s each on 16 vCPUs (Intel Xeon).", "HSE06 band edges of a bulk crystal in our DFT code (7 atoms): 4 s on 16 vCPUs (Intel Xeon).", "HSE06 band edges of a bulk crystal in our DFT code (40 atoms): 41 s on 60 vCPUs (AMD EPYC).", "r²SCAN+rVV10 relaxation of a slab in our DFT code, 7 runs (160 to 335 atoms): 75 to 1,421 s each on 16 vCPUs (AMD EPYC, Intel Xeon).", "r²SCAN+rVV10 single point of a slab in our DFT code, 7 runs (160 to 335 atoms): 42 to 425 s each on 16 vCPUs (Intel Xeon)."]}